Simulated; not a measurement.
{"series": "Adsorption of the hydrides of Ge, As, Se and Br on TiN(111), with a full layer of O in the places of the next N", "what_changes": "the element", "about": "These values are gathered from the members' own records, and the series may have further members that aren't given here. A pair of members is compared in the methods that have both. The methods disagree on it if two put it in opposite orders, each by more than any stated margin, and it's otherwise too close to tell if one is within that margin. Signs are counted likewise. A percentage is null where the mean size is within the margin. Agreement between methods doesn't show that they're right.", "quantities": [{"quantity": "adsorption energy, in eV", "methods_and_checks": ["Plane-wave PAW DFT, with one adsorbate in a periodic slab's cell. A learned potential proposed the poses, r²SCAN+rVV10 relaxed the best, and the other functionals took its lowest structure, which they relaxed again on metals and left as it was elsewhere, so another form may be lower in them. Each value is for the lowest structure found in which the adsorbate stays whole, counted from the clean slab and the free adsorbate, and is negative for binding. A member that reacted in every start, or in effect in its lowest structure, is missing. Reactions weren't searched for and no barrier was calculated, so a member with no remark on a lower product may be only metastable too. Members can also differ in their cell, as each one's coverage shows, and unlike surfaces in their slab's thickness and in how fully they're ended."], "members": [{"member": "GeH4", "note": "1.1 per nm²; no bond to the surface; its class is unchecked against measurements", "r²SCAN+rVV10": -0.22, "rev-vdW-DF2": -0.19, "vdW-DF2": -0.21}, {"member": "AsH3", "note": "1.1 per nm²; no bond to the surface; its class is unchecked against measurements", "r²SCAN+rVV10": -0.21, "rev-vdW-DF2": -0.18, "vdW-DF2": -0.23}, {"member": "HBr", "note": "1.1 per nm²; hydrogen-bonded; its class is unchecked against measurements", "r²SCAN+rVV10": -0.2, "rev-vdW-DF2": -0.17, "vdW-DF2": -0.21}], "agreement": {"margin": 0.05, "all methods": {"on_each_member's_sign": {"agree": 3, "disagree": 0}, "on_each_pair's_order": {"agree": 0, "disagree": 0, "too_close_to_tell": 3}}, "rev-vdW-DF2 against r²SCAN+rVV10": {"on_each_member's_sign": {"agree": 3, "disagree": 0}, "on_each_pair's_order": {"agree": 0, "disagree": 0, "too_close_to_tell": 3}, "mean_difference": 0.03, "mean_absolute_difference_as_percent_of_the_mean_size": 14.3, "mean_absolute_difference_in_changes_between_members_as_percent_of_their_mean_size": null}, "vdW-DF2 against r²SCAN+rVV10": {"on_each_member's_sign": {"agree": 3, "disagree": 0}, "on_each_pair's_order": {"agree": 0, "disagree": 0, "too_close_to_tell": 3}, "mean_difference": -0.00667, "mean_absolute_difference_as_percent_of_the_mean_size": 6.3, "mean_absolute_difference_in_changes_between_members_as_percent_of_their_mean_size": null}}}]}